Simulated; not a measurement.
{"property": "ideal tensile strength", "host": "CoAl", "host_structure": "B2", "load": "tension along [1 0 0]", "hydrostatic_pressure_GPa": 8, "series": ["The ideal strength of B2 CoAl in tension along [1 0 0], by pressure"], "definition": "The crystal is stretched along [1 0 0], which is z, with its atoms and the other five stresses relaxed. The x axis is along [0 1 0]. The pressure, which is negative in tension, is applied first and kept. Strains are from that state, and stresses are beyond it. The ideal strength is the first peak of the true stress against the engineering strain, along a path that keeps the cell's periodicity and the symmetry that the load leaves. It is an upper bound for a crystal with no defects, and real ones usually fail far below it.", "method": "r²SCAN, PBEsol and RPBE each relaxed the crystal and followed its own path, in VASP 6.6.1 (a patched build), in a cell of 2 atoms with 6,750 k-points and Methfessel–Paxton smearing of 0.2 eV. All values are from plane waves to 600 eV and the PAW datasets Co_sv_GW and Al. Stresses were corrected for the basis's Pulay stress. An optimiser of ours relaxed whatever the load's symmetry leaves free, until what was left should change the stress by about 1% or 0.02 GPa, though a point, even the peak, can be some 6% high where the crystal is about to give way. A fall of under 2% or 0.12 GPa isn't counted as a peak. The peak is the highest calculated point, so its strain can be off by half a step, and its stress can be about 2% low. The runs had no spin. r²SCAN's path was tested near its highest stress, and further back if it was unstable there. The test took the phonons by finite displacements (Phonopy), at the 16 wavevectors of a supercell of 32 atoms with 216 k-points, and long waves in every direction from the elastic constants under that stress. It misses instabilities at other wavevectors, and any that has healed by that strain. Wavevectors are in the conventional cell's reciprocal vectors. There is no spin–orbit coupling, zero-point motion or temperature.", "known_errors": "Values of this sort haven't been checked against measurements. In a sample of cases, a finer k-mesh with less smearing moved most peaks by under 1%, but several metals' by up to 7%. Where a curve pauses, the mesh can also decide whether that pause counts as the first peak, and so change the value severalfold. Single points in a second code, our DFT code, on the same structures gave most peak stresses within 2%, and all over 1 GPa within 6%. A metal's first slope is less certain than its peak. ", "doubts": ["Some of these results are doubtful; see the notes after them."], "peak_stress_GPa": {"r2SCAN": null, "PBEsol": null, "RPBE": 48.1}, "agreement": "Fewer than two methods gave a value.", "strain_at_the_peak_percent": {"r2SCAN": null, "PBEsol": null, "RPBE": 62.5}, "how_the_path_ends": {"r2SCAN": "The stress hadn't clearly fallen at a strain of 70.0%, where the path was ended. Its highest was 56.9 GPa.", "PBEsol": "The stress hadn't clearly fallen at a strain of 70.0%, where the path was ended. Its highest was 54.4 GPa.", "RPBE": "The stress passes through a smooth peak."}, "earlier_instability": "In r²SCAN the path becomes unstable at about 27.8% strain and 28.1 GPa, which is 49% of its highest stress, by a soft phonon at q = (0.5, 0, 0.5). Beyond that the crystal would leave this path. It may fail there, or turn into a less symmetric form that carries more, which wasn't followed.", "unstrained_crystal": {"space_group": "Pm-3m (221)", "conventional_cell_to_which_the_indices_refer": {"r2SCAN": {"a_ang": 2.785}, "PBEsol": {"a_ang": 2.788}, "RPBE": {"a_ang": 2.832}}, "structure_r2SCAN": {"cell_ang": [[0.0, 0.0, 2.785], [2.785, 0.0, 0.0], [0.0, 2.785, 0.0]], "atoms_ang": ["Co 0.000 0.000 0.000", "Al 1.393 1.393 1.393"]}}, "path_r2SCAN": {"columns": ["strain_percent", "stress_GPa", "enthalpy_meV_per_atom", "volume_change_percent", "strain_along_x_percent", "strain_along_y_percent", "the_Co–Co_bond_that_stretches_most_ang"], "rows": ["0.0 | 0.0 | 0.0 | 0.0 | 0.0 | 0.0 | 2.785", "1.0 | 3.0 | 1.0 | 0.4 | -0.3 | -0.3 | 2.813", "2.5 | 6.61 | 5.8 | 1.1 | -0.7 | -0.7 | 2.855", "5.0 | 11.4 | 20.7 | 2.0 | -1.4 | -1.4 | 2.925", "7.5 | 15.0 | 42.1 | 2.8 | -2.2 | -2.2 | 2.994", "10.0 | 17.9 | 68.4 | 3.6 | -2.9 | -2.9 | 3.064", "12.5 | 20.3 | 98.6 | 4.4 | -3.6 | -3.6 | 3.133", "15.0 | 22.1 | 131.6 | 5.2 | -4.4 | -4.4 | 3.203", "17.5 | 22.9 | 166.0 | 5.7 | -5.1 | -5.1 | 3.273", "20.0 | 23.6 | 200.9 | 6.3 | -5.9 | -5.9 | 3.342", "22.5 | 24.6 | 236.7 | 6.8 | -6.6 | -6.6 | 3.412", "25.0 | 26.1 | 273.6 | 7.6 | -7.2 | -7.2 | 3.482", "27.5 | 27.8 | 312.5 | 8.3 | -7.9 | -7.9 | 3.551", "30.0 | 30.1 | 353.5 | 9.1 | -8.4 | -8.4 | 3.621", "32.5 | 32.7 | 397.6 | 10.0 | -8.9 | -8.9 | 3.691", "35.0 | 35.8 | 445.1 | 11.1 | -9.3 | -9.3 | 3.76", "37.5 | 38.8 | 496.5 | 12.3 | -9.6 | -9.6 | 3.83", "40.0 | 41.8 | 551.7 | 13.5 | -10.0 | -10.0 | 3.899", "42.5 | 44.6 | 610.5 | 14.8 | -10.3 | -10.3 | 3.969", "45.0 | 47.2 | 672.5 | 16.1 | -10.5 | -10.5 | 4.039", "47.5 | 49.5 | 737.6 | 17.4 | -10.8 | -10.8 | 4.108", "50.0 | 51.5 | 805.0 | 18.8 | -11.0 | -11.0 | 4.178", "52.5 | 53.2 | 874.6 | 20.2 | -11.2 | -11.2 | 4.248", "55.0 | 54.6 | 945.9 | 21.6 | -11.4 | -11.4 | 4.317", "57.5 | 55.6 | 1018.5 | 23.0 | -11.6 | -11.6 | 4.387", "60.0 | 56.3 | 1091.9 | 24.5 | -11.8 | -11.8 | 4.456", "62.5 | 56.8 | 1165.9 | 25.9 | -12.0 | -12.0 | 4.526", "65.0 | 56.9 | 1239.9 | 27.5 | -12.1 | -12.1 | 4.596", "67.5 | 56.7 | 1313.6 | 28.8 | -12.3 | -12.3 | 4.665", "70.0 | 56.3 | 1386.7 | 30.4 | -12.4 | -12.4 | 4.735"]}, "tests_of_stability_r2SCAN": {"columns": ["strain_percent", "lowest_phonon", "stiffness_of_the_softest_long_wave_GPa"], "rows": ["25.0 | 1.41 THz at q = (0.5, 0, 0.5) | 38.7", "27.5 | 0.42 THz at q = (0.5, 0, 0.5) | 42.4", "30.0 | 1.23i THz at q = (0.5, 0, 0.5) | 35.0", "32.5 | 1.85i THz at q = (0.5, 0, 0.5) | 23.6", "37.5 | 2.53i THz at q = (0.5, 0, 0.5) | 1.1", "57.5 | 5.89i THz at q = (0, 0.5, 0.5) | -46.4"]}, "path_PBEsol_strain_percent_and_stress_GPa": "0.0 0.0; 1.0 2.36; 2.5 5.23; 5.0 8.93; 7.5 12.1; 10.0 14.8; 12.5 16.4; 15.0 17.4; 17.5 18.5; 20.0 19.9; 22.5 21.6; 25.0 23.6; 27.5 25.9; 30.0 28.4; 32.5 31.3; 35.0 34.5; 37.5 37.6; 40.0 40.6; 42.5 43.4; 45.0 45.8; 47.5 48.0; 50.0 49.9; 52.5 51.4; 55.0 52.6; 57.5 53.5; 60.0 54.1; 62.5 54.4; 65.0 54.4; 67.5 54.0; 70.0 53.5", "path_RPBE_strain_percent_and_stress_GPa": "0.0 0.0; 1.0 2.06; 2.5 4.62; 5.0 7.95; 7.5 10.8; 10.0 13.3; 12.5 14.9; 15.0 15.8; 17.5 16.7; 20.0 17.8; 22.5 19.4; 25.0 21.1; 27.5 23.2; 30.0 25.4; 32.5 28.0; 35.0 30.8; 37.5 33.6; 40.0 36.2; 42.5 38.7; 45.0 40.8; 47.5 42.8; 50.0 44.4; 52.5 45.7; 55.0 46.7; 57.5 47.5; 60.0 47.9; 62.5 48.1; 65.0 48.1; 67.5 47.7; 70.0 47.1", "at_the_highest_stress_r2SCAN": {"space_group": "P4/mmm (123)", "stresses_xx_yy_zz_yz_xz_xy_GPa_tension_positive": [0.11, 0.11, 56.9, 0.0, 0.0, 0.0], "bonds_in_the_cell_with_their_lengths_unstrained_and_here_ang": ["1 Co–Co: 2.79 to 4.60", "1 Al–Al: 2.79 to 4.60", "8 Co–Al: 2.41 to 2.88", "2 Co–Co: 2.79 to 2.45", "2 Al–Al: 2.79 to 2.45"], "structure": {"cell_ang": [[0.0, 0.0, 4.596], [2.448, 0.0, 0.0], [0.0, 2.448, 0.0]], "atoms_ang": ["Co 0.000 0.000 0.000", "Al 1.224 1.224 2.298"]}}, "notes_on_the_results": {"doubts": ["At the highest stress, r²SCAN has a state with moments of up to 1.84 μB that is 267.5 meV an atom lower. On the same structure its stress is about 43.5 GPa, against 56.9 without spin.", "That order isn't included."]}, "run_times": ["r²SCAN relaxation of the crystal, in VASP, 2 runs (2 atoms): 83 to 185 s each on 16 vCPUs (AMD EPYC, Intel Xeon).", "r²SCAN relaxations along the path, in VASP, 2 runs (2 atoms): 99 to 1,231 s each on 16 vCPUs (AMD EPYC).", "r²SCAN single point at the peak, and a trial of moments, in VASP (2 atoms): 130 s on 16 vCPUs (AMD EPYC).", "r²SCAN phonons and stiffness of the unstrained crystal, in VASP (32 atoms): 1,684 s on 32 vCPUs (AMD EPYC).", "r²SCAN phonons and stiffness of the strained crystal, in VASP, 6 runs (32 atoms): 4,344 to 8,376 s each on 32 vCPUs (AMD EPYC, Intel Xeon).", "PBEsol relaxation of the crystal, in VASP (2 atoms): 28 s on 16 vCPUs (AMD EPYC).", "PBEsol relaxations along the path, in VASP (2 atoms): 535 s on 16 vCPUs (AMD EPYC).", "RPBE relaxation of the crystal, in VASP (2 atoms): 23 s on 16 vCPUs (AMD EPYC).", "RPBE relaxations along the path, in VASP (2 atoms): 916 s on 16 vCPUs (AMD EPYC)."]}